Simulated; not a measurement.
{"formula": "Sc6Ni16Ga7", "space_group": "Fm-3m", "property": "plasma frequency and Fermi velocity", "method": {"name": "r²SCAN", "program": "The DFT code and BoltzTraP2 26.3.1", "known_error": "In our tests on 28 metals, its plasma frequencies missed the measured ones by 13% in the median and were mostly too high, most of all in the magnets Fe and FeSn, at 1.7 and 2.6 times the measured."}, "notes": ["BoltzTraP2 interpolated the bands from 2456 irreducible k-points. The sums over the Fermi surface are at 300 K, without spin–orbit coupling. The plasma frequency is Drude's, unscreened. All electrons are taken to have one mean free path λ, which isn't calculated. Correlations that make electrons heavier are left out."], "structure": {"cell": {"a": 11.603}, "sites": [["Sc", "24e", 0.2837, 0, 0], ["Ni", "32f", 0.1216, 0.1216, 0.1216], ["Ni", "32f", 0.3294, 0.3294, 0.3294], ["Ga", "4a", 0, 0, 0], ["Ga", "24d", 0, 0.25, 0.25]], "relaxed_in": "r²SCAN", "starting_structure": "a guess, made by putting other elements into another crystal's structure, and relaxing or resizing it with learned potentials"}, "values": {"plasma_frequency_eV": 3.0, "rms_fermi_velocity_1e5_m_per_s": 2.47, "resistivity_times_mean_free_path_1e-16_ohm_m2": 15.1}, "ground_state": {"method": "r²SCAN", "program": "dft", "energy_above_hull_meV_per_atom": 0, "magnetic_order": "none"}, "notes_on_the_results": {"notes": ["On their own k-mesh, these sums have 0.76 states per eV and atom at the Fermi level."]}, "run_times": {"this_property": ["r²SCAN single point with band energies, 19 runs (29 atoms, 5×5×5 k-mesh): from 12 s (bands at 56 k-points) to 4.5 min (bands at 320 k-points) on 16 vCPUs, summing to 43 min.", "BoltzTraP2, band interpolation and Boltzmann transport, 7 runs (29 atoms, 12 bands): from 4 s (16 irreducible k-points) to 2.1 min (2,456 irreducible k-points) on 4 vCPUs (AMD EPYC), summing to 2.9 min.", "Together these used 12 vCPU-hours."]}}